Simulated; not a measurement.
{"series": "Adsorption of the disubstituted silanes, SiH2X2, on TiN(111), with a full layer of O in the places of the next N", "what_changes": "the group X", "about": "These values are gathered from the members' own records, and the series may have further members that aren't given here. A pair of members is compared in the methods that have both. The methods disagree on it if two put it in opposite orders, each by more than any stated margin, and it's otherwise too close to tell if one is within that margin. Signs are counted likewise. A percentage is null where the mean size is within the margin. Agreement between methods doesn't show that they're right.", "quantities": [{"quantity": "adsorption energy, in eV", "methods_and_checks": ["Plane-wave PAW DFT, with one adsorbate in a periodic slab's cell. A learned potential proposed the poses, r²SCAN+rVV10 relaxed the best, and the other functionals took its lowest structure, which they relaxed again on metals and left as it was elsewhere, so another form may be lower in them. Each value is for the lowest structure found in which the adsorbate stays whole, counted from the clean slab and the free adsorbate, and is negative for binding. A member that reacted in every start, or in effect in its lowest structure, is missing. Reactions weren't searched for and no barrier was calculated, so a member with no remark on a lower product may be only metastable too. Members can also differ in their cell, as each one's coverage shows, and unlike surfaces in their slab's thickness and in how fully they're ended."], "members": [{"member": "SiH2Cl2", "note": "1.1 per nm²; no bond to the surface; its class is unchecked against measurements", "r²SCAN+rVV10": -0.36, "rev-vdW-DF2": -0.31, "vdW-DF2": -0.35}, {"member": "SiH2I2", "note": "1.1 per nm²; no bond to the surface; its class is unchecked against measurements", "r²SCAN+rVV10": -0.46, "rev-vdW-DF2": -0.41, "vdW-DF2": -0.46}, {"member": "SiH2(NEt2)2", "note": "0.7 per nm²; N bonded to the surface's Ti at 2.12 Å, with 3 Ti–N bonds of the slab opened; the search also met a lower product of a reaction, at -2.49 eV in r²SCAN+rVV10; its class is unchecked against measurements", "r²SCAN+rVV10": -1.36, "rev-vdW-DF2": -1.18, "vdW-DF2": -1.72}, {"member": "SiH2(NHtBu)2", "note": "0.7 per nm²; N bonded to the surface's Ti at 2.12 Å, hydrogen-bonded, with 3 Ti–N bonds of the slab opened; the search also met a lower product of a reaction, at -2.54 eV in r²SCAN+rVV10; its class is unchecked against measurements", "r²SCAN+rVV10": -1.52, "rev-vdW-DF2": -1.36, "vdW-DF2": -1.89}], "agreement": {"margin": 0.05, "all methods": {"on_each_member's_sign": {"agree": 4, "disagree": 0}, "on_each_pair's_order": {"agree": 6, "disagree": 0}}, "rev-vdW-DF2 against r²SCAN+rVV10": {"on_each_member's_sign": {"agree": 4, "disagree": 0}, "on_each_pair's_order": {"agree": 6, "disagree": 0}, "mean_difference": 0.11, "mean_absolute_difference_as_percent_of_the_mean_size": 11.9, "mean_absolute_difference_in_changes_between_members_as_percent_of_their_mean_size": 11.4}, "vdW-DF2 against r²SCAN+rVV10": {"on_each_member's_sign": {"agree": 4, "disagree": 0}, "on_each_pair's_order": {"agree": 6, "disagree": 0}, "mean_difference": -0.18, "mean_absolute_difference_as_percent_of_the_mean_size": 20.0, "mean_absolute_difference_in_changes_between_members_as_percent_of_their_mean_size": 34.2}}}]}